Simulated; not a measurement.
{"formula": "Fr2IrF6", "space_group": "I4/mmm", "property": "magnetic ground state among collinear orders", "method": {"name": "r²SCAN", "program": "The DFT code, and the DFT code for spin–orbit coupling, in r²SCAN's locally collinear form", "known_error": "On insulators without a U in our tests, it told rightly whether a magnet has a net moment or is an antiferromagnet in 124 of 135, missed measured ordered moments by 0.4 μB on average, and gave an order to 9 of 22 that really have none."}, "notes": ["The moments are spins alone, and a site's is that within a sphere whose radius is about 0.4 of its atom's shortest bond. That holds only a third to three quarters of a 4d or 5d ion's spin.", "A label such as F2 counts that element's sites, in the structure's order.", "The values with spin–orbit coupling rest on a further run, with no atom moved and the spins started along c. All the others leave it out.", "Nearly all the compounds of Fr from which the hull is built are copies of like elements' compounds, so a missing competing phase is likelier than usual.", "The magnetic orders were compared without spin–orbit coupling, which is strong on Ir, and can change which is lowest."], "caution": "Some of these results are doubtful; see the notes after them.", "structure": {"cell": {"a": 6.419, "c": 9.565}, "sites": [["Fr", "4d", 0, 0.5, 0.25], ["Ir", "2a", 0, 0, 0], ["F", "4e", 0, 0, 0.2078], ["F", "8h", 0.2126, 0.2126, 0]], "relaxed_in": "r²SCAN", "starting_structure": "a guess, made by putting other elements into another crystal's structure, with its cell estimated from like compounds, by learned potentials and a fit to DFT's volumes"}, "values": {"magnetic_order": "ferromagnetic", "kind_of_order_is_decided_in_this_method": false, "net_moment_μB_per_formula_unit": 1.0, "magnetisation_T": 0.059, "site_moments_μB": {"Ir": 0.51, "F2": 0.06}, "with_spin_orbit": {"sizes_of_spin_moments_μB": {"Ir": 0.04}, "net_spin_moment_μB_per_formula_unit": 0.08}, "without_it_on_the_same_k_points": {"sizes_of_spin_moments_μB": {"Ir": 0.51}, "net_spin_moment_μB_per_formula_unit": 1.0}, "list_of_orders_from_another_structure_or_filling": [{"order": "spins opposed in none of the Ir–Ir pairs at 6.42 Å and all at 6.59 Å", "energy_meV_per_magnetic_atom": -0.3}, {"order": "spins opposed in all of the Ir–Ir pairs at 6.42 Å and half at 6.59 Å", "energy_meV_per_magnetic_atom": -0.2}, {"order": "parallel spins", "energy_meV_per_magnetic_atom": 0}]}, "ground_state": {"method": "r²SCAN", "program": "The DFT code, and the DFT code for spin–orbit coupling, in r²SCAN's locally collinear form", "energy_above_hull_meV_per_atom": 0}, "notes_on_the_results": {"notes": ["By their coarse meshes of k-points, the list's energies can be several meV off.", "The runs in the list of orders had another structure, spin state or filling of the orbitals than the ground state, so their energies don't measure the coupling of its spins.", "The lowest orders that were compared lie within 1 meV per magnetic atom of each other, so in this method the crystal would order only below about 10 K, if at all, unless other pairs of spins couple more strongly.", "The crystal's relaxation began in space group Fm-3m with 9 atoms in the primitive cell, and didn't keep that symmetry.", "The magnetic order is undecided, since the lowest states are too close to rank with confidence. One of them has opposed spins and no net moment, and the values are for another.", "No state is clearly lower than this one, of those found from 11 collinear starts. The list's distances and energies, per Ir, are from rougher runs with fewer k-points, on one structure close to the final one. With the two compared states relaxed and with the full k-points, the best other state lies 0.1 meV per Ir lower. That is so slight that parallel spins are shown by convention. In the rougher runs, an opposed order at −0.2 meV per Ir has a gap in r²SCAN that is 0.07 eV wider than parallel spins'.", "The starting structure's symmetry leaves electrons in a partly filled degenerate level, so strains that split it were tried too, and led to this state.", "Parallel spins gain 184 meV per Ir on leaving the crystal's symmetry, under which the electrons share a degenerate level's orbitals equally. That comes from filling some of those orbitals rather than others, together with the distortion, and mostly from the filling if the atoms hardly move.", "Without a U, the gap in r²SCAN of a compound with moments on an open d shell can be several times too narrow.", "The two runs' gaps are 0.82 eV with the coupling and 0.57 eV without it, and the gap that is given adds that change to the ground state's own.", "With spin–orbit coupling, Ir's spin density can point many ways within each atom, and r²SCAN has no unique form for that. The run with it takes the locally collinear form, which follows the spin's direction at each point. The gap and Ir's spin can depend strongly on that choice, and on the code. The projected form, which is the DFT code's default and takes only the spin along one axis, tends to give narrower gaps, and the multicollinear form wider ones. None is known to be the most accurate.", "The integral of the spin density's size, whatever its direction, is 1.08 μB per formula unit with the coupling and 1.09 without it."]}}